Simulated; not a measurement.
{"title": "Diffusion of Ru through ZrSi₂, as an interstitial", "series": ["Guests in ZrSi₂, between the sites", "Ru in silicides, between the sites"], "method": "Plane-wave PAW DFT in our DFT code, in a neutral periodic cell of the ideal crystal, of fixed size, at 0 K, with no zero-point energy or spin–orbit coupling. The learned potentials PET-MAD-S 1.6 and PET-OMat-S 1.0 proposed starting structures, and give none of the values. r²SCAN relaxed them with quicker settings: a 2×2×2 k-mesh, a smearing of 0.2 eV, coarser grids, larger cores for a host's late metals, and plane waves that fade out around 390 eV. r²SCAN's energies are single points at those structures, on a 5×5×5 mesh (interpolated from a coarser one) with that cutoff at 450 eV and a search for lower electronic and magnetic states, and are extrapolated from a smearing of 0.1 eV to none. PBEsol, RPBE and optB86b-vdW gave single points on the coarse mesh, with spin only where r²SCAN has moments and with those structures stretched to each one's own lattice, and take r²SCAN's correction for the mesh.", "search": "As the barrier was high, each potential led a search of its own. In the one that is kept, the potential found 14 forms and tried 80 paths between them. Over both, r²SCAN made 49 relaxations, screened the saddles that could matter by single points, and made 38 climbing-image elastic bands, from bent starts. No saddle's vibrations were calculated. The search lets the guest push out a host atom that stays near, but adds no other defect to the ideal crystal. This is diffusion through the perfect lattice, while in a real film grain boundaries are often much faster.", "definitions": "The migration barrier is the highest saddle of the lowest path found on which the guest can travel without end, over the defect's lowest form. The highest saddle over the guest's own element is the solution energy plus the barrier. The guest comes from hexagonal close-packed Ru. A relaxation volume is by how much the defect would swell the crystal at a fixed shape (which the bulk modulus also assumes), and directions are on the conventional cell's three axes.", "known_errors": "Interstitials' barriers in compounds haven't been checked against measurements. In tests, a final mesh 1.6 times as dense moved 9 barriers by 0.01 eV on average (0.4% of their size, and 0.03 eV at most), and 21 vacancies' formation energies by 0.03 eV on average (1.4% of their size, and 0.13 eV at most). Cells of twice the size moved 14 barriers by 0.09 eV on average (3.0% of their size, and 0.39 eV at most), and 12 vacancies' formation energies by 0.07 eV on average (2.3% of their size, and 0.29 eV at most). VASP in our DFT code's place moved 7 barriers by 0.01 eV on average (0.3% of their size, and 0.02 eV at most), and 4 vacancies' formation energies by 0.01 eV on average (0.3% of their size, and 0.02 eV at most). The search can miss a lower path or form. Of 53 routes that a test searched again, twice as hard and with other potentials, 4 ended with a saddle or a resting form over 0.1 eV lower, and 2 with one that much higher, by up to 23% of the barrier. ", "host": {"name": "ZrSi₂", "structure": "ZrSi₂ type (C49)", "space_group": "Cmcm (63)", "r²SCAN lattice constants, Å": [3.688, 14.868, 3.666], "r²SCAN bulk modulus, GPa": 133, "supercell": "120 sites, at least 13.93 Å from their images", "formation energy, eV per atom": {"r²SCAN": -0.66, "PBEsol": -0.76, "RPBE": -0.63, "optB86b-vdW": -0.67}, "r²SCAN mean Bader charges, e": {"Zr": 1.44, "Si": -0.72}, "r²SCAN chemical potentials, in eV from the pure elements'": {"Zr-rich (where Si vacancies cost nothing)": {"Zr": -0.4, "Si": -0.79}, "Si-rich": {"Zr": -1.99, "Si": 0.0}}}, "values": {"migration barrier, eV": {"r²SCAN": 3.73, "PBEsol": 3.49, "RPBE": 3.43, "optB86b-vdW": 3.52}, "solution energy, eV": {"r²SCAN": -1.02, "PBEsol": -0.67, "RPBE": -0.78, "optB86b-vdW": -0.63}, "highest saddle over the guest's own element, eV": {"r²SCAN": 2.71, "PBEsol": 2.82, "RPBE": 2.65, "optB86b-vdW": 2.89}, "directions": "That barrier is for travel along [1 0 0] or any equivalent.", "migration barrier within the (0 1 0) plane or any equivalent (an upper bound), eV": {"r²SCAN": 3.77, "PBEsol": 3.59, "RPBE": 3.45, "optB86b-vdW": 3.56}, "migration barrier in all three dimensions (an upper bound), eV": {"r²SCAN": 6.0, "PBEsol": 5.88, "RPBE": 5.6, "optB86b-vdW": 5.76}, "agreement": "r²SCAN, PBEsol, RPBE and optB86b-vdW put the migration barrier from 3.43 to 3.73 eV, a spread of 8% of r²SCAN's value."}, "rates": {"about": "Each is log₁₀ of a rate in s⁻¹, as ν exp(−E/kT) with that functional's energy. ν is 5.8 THz, the frequency in a sine-shaped well of the limiting hop's r²SCAN height, length and mass. That leaves out the entropy and the number of equivalent hops, which can add two or more decades, and an error of 0.1 eV is 0.75 decades at 400 °C.", "one interstitial's passages over the highest saddle": {"100 °C": {"r²SCAN": -37.6, "PBEsol": -34.3, "RPBE": -33.6, "optB86b-vdW": -34.7}, "400 °C": {"r²SCAN": -15.1, "PBEsol": -13.3, "RPBE": -12.9, "optB86b-vdW": -13.6}, "800 °C": {"r²SCAN": -4.7, "PBEsol": -3.6, "RPBE": -3.4, "optB86b-vdW": -3.8}}}, "the lowest form, in r²SCAN": {"form": "The guest lies off the sites, 2.0 Å from the nearest.", "guest's nearest atoms' distances, Å": {"Si": [2.29, 2.29, 2.29, 2.29, 2.29], "Zr": [2.95]}, "guest's Bader charge, e": -2.01, "guest's Bader volume, Å³": 19.3, "guest's moment, μB": 0.0, "relaxation volume, Å³": 17.1, "atoms around the guest (x y z from it, Å)": "Si 0.00 -2.29 0.00; Si 0.00 0.84 -2.13; Si 0.00 0.83 2.13; Si -2.13 0.85 0.00; Si 2.13 0.85 0.00; Zr 0.00 2.95 0.00; Zr 1.88 -1.36 1.88; Zr -1.88 -1.36 1.88; Zr 1.88 -1.36 -1.88; Zr -1.88 -1.36 -1.88"}, "the highest saddle, in r²SCAN": {"on a hop in which": "the guest moves 2.05 Å and an atom of Si moves 1.92 Å", "guest's nearest atoms' distances, Å": {"Si": [2.28, 2.34, 2.34, 2.62, 2.92], "Zr": [2.8, 2.84, 2.84]}, "guest's Bader charge, e": -1.25, "guest's Bader volume, Å³": 19.5, "guest's moment, μB": 0.0, "relaxation volume, Å³": 16.2, "atoms around the guest (x y z from it, Å)": "Si 2.23 -0.45 0.00; Si -1.14 0.35 2.01; Si -1.14 0.35 -2.02; Si -1.02 -2.41 0.00; Zr -1.17 2.54 0.00; Zr 0.79 -1.87 1.98; Zr 0.79 -1.87 -1.98; Si -2.90 0.32 0.00; Si 2.54 0.38 2.14; Si 2.54 0.38 -2.14; Zr 2.55 2.37 0.00"}, "path": {"about": "Energies here are r²SCAN's with the quicker settings, over form A, which is the lowest with the final ones. These hops can be repeated without end, and each round advances the guest by 3.69 Å along [1 0 0] on average.", "forms": {"A": {"energy, eV": 0.0, "form": "The guest lies off the sites, 2.0 Å from the nearest."}, "B": {"energy, eV": 3.11, "form": "The guest is on a site of Si, 0.13 Å from its centre. An atom of Si lies off the sites, 2.22 Å from the guest."}, "C": {"energy, eV": 3.45, "form": "The guest is on a site of Si, 0.19 Å from its centre. Empty or shared site: Si (2.8 Å from the guest). An atom of Si lies off the sites, 2.24 Å from the guest. An atom of Si lies off the sites, 2.23 Å from the guest."}, "D": {"energy, eV": 3.1, "form": "The guest is on a site of Si, 0.14 Å from its centre. An atom of Si lies off the sites, 2.22 Å from the guest."}}, "hops": [{"from": "A", "to": "B", "in which": "the guest moves 2.05 Å and an atom of Si moves 1.92 Å", "top, eV": 3.65}, {"from": "B", "to": "C", "in which": "an atom of Si moves 1.41 Å", "top, eV": 3.47}, {"from": "C", "to": "D", "in which": "an atom of Si moves 1.47 Å", "top, eV": 3.49}, {"from": "D", "to": "C", "in which": "an atom of Si moves 1.47 Å", "top, eV": 3.49}, {"from": "C", "to": "B", "in which": "an atom of Si moves 1.41 Å", "top, eV": 3.47}, {"from": "B", "to": "A", "in which": "the guest moves 2.05 Å and an atom of Si moves 1.92 Å", "top, eV": 3.65}]}, "run_times": ["r²SCAN relaxation of the perfect supercell, in our DFT code (120 atoms): 83 s on 16 vCPUs (AMD EPYC).", "r²SCAN single points at the full cutoff, on the fine mesh with a search for lower electronic states, and on the coarse mesh, in our DFT code, 9 runs (120 to 121 atoms): 34 to 38 s each on one H100.", "single points in PBEsol, RPBE, optB86b-vdW, in our DFT code, 2 runs (120 to 121 atoms): 11 to 41 s each on one H100.", "relaxations of a reference crystal or molecule in each functional, in our DFT code, 8 runs (2 to 8 atoms): 6 to 79 s each on 8 vCPUs (AMD EPYC).", "a search for forms and paths with the learned potential PET-MAD-S 1.6, which only proposes structures (121 atoms): 2,839 s on 8 vCPUs (AMD EPYC).", "a stretch of the search for the lowest path, which is many r²SCAN relaxations and elastic bands, in our DFT code, 2 runs (121 atoms): 330 to 732 s each on one H100.", "a search for forms and paths with the learned potential PET-OMat-S 1.0, which only proposes structures (121 atoms): 1,503 s on 8 vCPUs (Intel Xeon)."]}